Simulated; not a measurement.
{"reaction": "BBr3 + GeH2 → BBr2GeH2Br", "what": "Insertion in the gas: GeH2 inserts into the B–Br bond.", "about": "One reaction of two uncharged molecules in the gas. The first is a precursor for atomic layer or chemical vapour deposition, a fragment of one or the product of its earlier exchanges, and the other a co-reactant, etchant, by-product or radical that it may meet. Such reactions run where doses overlap, and are only analogues of those on a surface. The reaction was listed by rule, so the same pair may react faster in another way, and its molecules may never have been made. Each is taken as a monomer, though some, such as BH3 and many of Al's, dimerise. Formulas show which atoms are joined, and no multiple bonds.", "method": {"program": "PySCF 2.15.1, in Gaussian basis sets with density fitting. Elements beyond Kr have scalar-relativistic core potentials, and lighter ones no relativity.", "search": "The learned potential OrbMol-v2 searched each molecule's shapes, conformers and spins. It sought the path from random guesses with the bonds half made, and by drawing the free molecules together, and followed each saddle down on both sides. Isomers of one complex are taken to interconvert freely.", "structures": "The lowest few forms of each molecule and the lowest path's saddles were relaxed in ωB97X-D3(BJ), in def2-TZVP with def2-SVP on C and H. So were that path's intermediates, and the reactants' complex and the deepest one where the potential binds them by over 34 kJ/mol, in one whole spin. That functional also gave the harmonic vibrations (by finite differences), the dipoles, the Mayer bond orders and the Hirshfeld charges, whose free atoms are spherical, spin-restricted Hartree–Fock ones.", "energies": "Single points on those structures in def2-TZVPD, with no counterpoise correction. ωB97M-V is the main method, and each molecule has the spin that is lowest in it. Open shells are unrestricted, and so is a singlet saddle, pair's complex or molecule with a partly filled d shell, where ωB97X-D3(BJ) finds that lower. Those states were tested for stability only in that functional, from which the others start. The d⁰ molecules of Cr, Ru and Os were tested too, unless a doubt says otherwise, but are taken as open shells only where all four functionals prefer that by 8 kJ/mol or more, since exact exchange favours it. Other singlet molecules are restricted and untested. r²SCAN has no exact exchange, and usually puts barriers too low. Spin–orbit coupling is left out, but for the levels of free O, OH and halogen atoms, which are from separate first-order PBE0 runs in our DFT code.", "CCSD(T)": "On restricted Hartree–Fock orbitals with a frozen core, in def2-TZVPP, plus MP2's change on going to def2-QZVPP. It isn't extrapolated to a complete basis. Transition metals' outer s and p shells, and the d shells of Ga to Br and In to I, are correlated in these valence bases with no counterpoise correction, which overbinds their saddles and complexes (by up to 26 kJ/mol, or 39%, in a few tests in MP2).", "thermal_terms": "Ideal gases at 1 bar, of rigid rotors with unscaled harmonic vibrations, each in one conformer. The entropy of modes under about 100 cm⁻¹ is damped by Grimme's formula. All the methods share these terms.", "rates": "Transition-state theory from the free reactants over each saddle, with Eckart's tunnelling. That is in series with their meeting, as hard spheres 5 Å across, and with the products' parting, by detailed balance with such a meeting (or for a single product, with its falling apart at kT/h). They're forward rates, in the limit of high pressure, with any complex in a steady state. An error of 10 kJ/mol changes one eightfold at 300 °C. The shared entropies' error can be tenfold too, and isn't in the spread."}, "known_errors": ["Against measurements on small molecules, ωB97M-V missed three of our five marks. Its reaction enthalpies are off by 7 kJ/mol on average (8%) in 27 cases with no transition metal, which passed, and by 20 (24%) in 14 with one, which missed. Its 16 rates of abstraction are off threefold on average, which passed. Its 12 other rates are off twentyfold, and their changes between like cases by 106%, which missed. The worst are its only two of transition metals: Ti(NMe2)4 with NH3 is ten million times too slow, for no known reason, and Fe(CO)4 with H2, which changes spin, 20,000 times too fast. Its 20 activation energies are off by 7 kJ/mol (42%), which missed. In that order CCSD(T), which lacks that Ti case, is off by 6%, 16%, elevenfold, eightfold and 21%. Four more cases have no calculated rate. Nearly all the rates are of silanes and germanes, and none is of Mo, W, Ru, Rh or Ir, nor of an exchange between centres, a silylation, an addition to an oxo or a transfer of O.", "In 47 random cases with a rate, most of them small, a separate search from other random starts gave one over ten times higher in 1 (2%), by 300,000 times, and over ten times lower in 2.", "DFT refines only the potential's lowest saddle for a stage, unless that fails. "], "molecules": {"BBr3": {"spin": "singlet", "reacting_bonds": ["B–Br 1.89 Å, order 1.38"], "charges_e": ["B +0.09"], "dipole_D": 0.0, "symmetry_number": 6}, "GeH2": {"spin": "singlet", "dipole_D": 0.05, "symmetry_number": 2}, "BBr2GeH2Br": {"spin": "singlet", "reacting_bonds": ["B–Ge 2.06 Å, order 0.94", "Ge–Br 2.30 Å, order 1.01"], "charges_e": ["B +0.03", "Ge +0.23"], "dipole_D": 1.73, "symmetry_number": 1}}, "the_parted_bond_in_the_product": "B–Br 3.56 Å, order 0.02", "reaction_enthalpy_at_298_K_kJ_mol": {"ωB97M-V": -162.3, "PW6B95-D3(BJ)": -166.7, "PBE0-D3(BJ)": -181.4, "r²SCAN-D4": -183.8, "CCSD(T)": -173.4, "range": "21.5 kJ/mol, 12% of their mean size", "signs": "agree"}, "of_which_zero_point_kJ_mol": 14.5, "reaction_entropy_at_298_K_J_mol_K": -144.3, "ωB97M-V_reaction_free_energy_at_1_bar_kJ_mol": {"100 °C": -107.8, "200 °C": -92.4, "300 °C": -77.1, "400 °C": -61.8}, "paths": [{"whole_spin": "singlet", "tries": 64, "path": "The lowest found. A lower one may exist.", "stages": [{"no_barrier": "On the potential the free reactants can fall together into the product with no barrier. ωB97X-D3(BJ) single points at 24 places on that approach, from +0 to -205 kJ/mol over those molecules in their lowest spins, show none over 4 kJ/mol, though one between two of them wouldn't show, and that functional and basis tend to bind more than ωB97M-V does."}], "lowest_complexes_found": [{"what": "the reactants' complex", "enthalpy_over_the_free_reactants_at_298_K_kJ_mol": {"ωB97M-V": -92.7, "PW6B95-D3(BJ)": -103.7, "PBE0-D3(BJ)": -109.7, "r²SCAN-D4": -104.8, "range": "17.0 kJ/mol, 17% of their mean size", "signs": "agree"}, "entropy_at_298_K_J_mol_K": -145.6, "parting": ["B–Br 2.09 Å, order 0.86"], "forming": ["B–Ge 2.59 Å, order 0.19", "Ge–Br 2.50 Å, order 0.61"], "other_bonds_between_the_two": ["B–H 1.29 Å, order 0.59"], "charge_on_the_first_reactants_atoms_e": -0.16}]}], "rates": {"no_saddle": "The methods enter only by the reaction's free energy, so their agreement says nothing of the rate's error.", "°C": [100, 200, 300, 400], "log10_rate_constant_cm3_per_molecule_and_s": {"hard spheres": [-9.5, -9.5, -9.4, -9.4]}, "ωB97M-V_log10_chance_per_collision": [0.0, 0.0, 0.0, 0.0], "ωB97M-V_limited_at_300_°C_by": "the reactants' meeting, so this is only a ceiling, and the need to line up can make the real rate far lower"}, "doubts": ["A single product has to lose its energy in collisions, so at a reactor's low pressure the rate can be far lower, or the product may fall apart in another way."], "run_times": ["search over shapes, conformers and spins, with the learned potential OrbMol-v2, 3 runs (3 to 7 atoms): 9 to 21 s each on 4 vCPUs (AMD EPYC, Intel Xeon).", "ωB97X-D3(BJ) relaxations and vibrations, and single points in four functionals, in PySCF, 2 runs (4 to 7 atoms): 130 to 888 s each on 8 vCPUs (AMD EPYC).", "ωB97X-D3(BJ) relaxations and vibrations, and single points in four functionals, in PySCF (3 atoms): 19 s on 4 vCPUs (AMD EPYC).", "search for a reaction's path, with the learned potential OrbMol-v2 (7 atoms): 133 s on 16 vCPUs (AMD EPYC).", "ωB97X-D3(BJ) single points along a path, in PySCF (7 atoms): 216 s on 8 vCPUs (AMD EPYC).", "ωB97X-D3(BJ) relaxation of a complex, its vibrations, and single points in four functionals, in PySCF (7 atoms): 489 s on 8 vCPUs (AMD EPYC).", "CCSD(T) in a triple-zeta basis, and MP2 in that and a quadruple-zeta one, in PySCF (4 atoms): 186 s on 8 vCPUs (AMD EPYC).", "CCSD(T) in a triple-zeta basis, and MP2 in that and a quadruple-zeta one, in PySCF (3 atoms): 7 s on 4 vCPUs (AMD EPYC).", "CCSD(T) in a triple-zeta basis, and MP2 in that and a quadruple-zeta one, in PySCF (7 atoms): 992 s on 16 vCPUs (AMD EPYC)."]}